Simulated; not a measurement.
{"material": "amorphous Sb₁₃Ge₉S₅₅.₄Te₂₂.₆", "family": "chalcogenide glasses", "design": {"Ge": 9, "As": 0, "Sb": 13, "Si": 0, "Ga": 0, "chalcogens": {"S": 71, "Te": 29}}, "nominal_atomic_percent": {"Sb": 13, "Ge": 9, "S": 55.38, "Te": 22.62}, "method": "One small cell of this glass. Two learned potentials were used, both NEPs fitted to r²SCAN-D3. The second is the first, fitted further with 1,739 structures of Sb with S, Se or Te. The second quenched this cell from the melt, at the density of its own larger glasses. The first's quench, which is also among the runs, only gave the glass's own record its density. r²SCAN-D3 in the DFT code relaxed the atoms without spin, with the volume held, and HSE06 was run on the result. A gap lies between a cell's highest filled and lowest empty levels at Γ. The gap without tail states leaves about four orbitals per hundred atoms out of each band. The formation energy is from the elements' crystals, with no correction. The quench is many orders of magnitude faster than any real melt's, and the glass has no hydrogen or pores, so a deposited film may be denser or lighter. This composition may crystallise or unmix when it is really melted. The potentials' structures are approximate, which can leave the gaps a little too narrow, and the second's haven't been compared with measurements.", "check_against_measurements": "None of these values has been checked against measurements.", "atoms_in_the_cell": {"Ge": 7, "S": 43, "Sb": 10, "Te": 18}, "shows_crystalline_order": false, "formation_energy_ev_per_atom": -0.093, "r2scan_gap_ev": null, "r2scan_gap_without_tail_states_ev": 1.549, "hse06_gap_ev": null, "hse06_gap_without_tail_states_ev": 2.043, "relaxation": {"converged": true, "largest_force_left_ev_per_angstrom": 0.048}, "structure_from_the_learned_potential": {"cubic_cell_side_angstrom": 13.288, "positions_angstrom": {"Ge": [[4.882, 11.214, 2.594], [4.205, 4.571, 0.338], [10.748, 4.201, 5.465], [12.068, 7.302, 0.989], [1.672, 8.956, 10.145], [11.447, 1.33, 4.049], [2.784, 8.883, 4.087]], "S": [[11.17, 4.385, 7.652], [9.716, 2.228, 5.129], [9.048, 12.898, 10.657], [11.364, 1.676, 1.845], [5.254, 6.416, 0.851], [2.233, 5.318, 13.037], [5.778, 8.988, 12.551], [2.634, 2.478, 7.835], [5.425, 3.371, 12.162], [4.938, 12.818, 4.182], [5.94, 8.281, 7.43], [6.775, 11.552, 1.474], [12.337, 0.778, 9.646], [1.652, 9.613, 8.021], [4.956, 9.156, 3.536], [0.022, 2.338, 4.794], [12.66, 4.266, 4.303], [7.356, 5.026, 7.412], [8.7, 9.055, 4.164], [11.508, 5.236, 0.474], [10.098, 2.862, 11.778], [0.212, 4.03, 10.191], [3.31, 7.498, 10.495], [7.867, 4.577, 9.331], [11.622, 12.428, 4.488], [4.376, 3.181, 7.013], [8.311, 5.998, 12.613], [0.005, 7.148, 2.896], [9.661, 5.932, 4.657], [3.11, 11.35, 1.262], [1.835, 10.73, 4.865], [9.423, 9.361, 11.3], [0.269, 8.261, 12.881], [5.736, 5.709, 4.478], [3.931, 3.064, 1.956], [10.574, 8.957, 1.152], [1.919, 10.931, 11.168], [12.995, 8.059, 10.899], [2.641, 7.245, 5.581], [2.262, 1.418, 11.3], [1.557, 8.37, 2.26], [6.582, 3.867, 4.265], [7.408, 1.761, 1.549]], "Sb": [[10.439, 5.326, 11.496], [5.167, 1.475, 0.474], [10.834, 11.24, 10.449], [2.15, 11.878, 8.912], [13.148, 2.021, 11.638], [6.729, 6.332, 10.76], [9.998, 1.652, 9.61], [2.626, 3.568, 10.127], [1.319, 12.038, 2.84], [3.333, 7.721, 13.026]], "Te": [[8.216, 11.376, 4.206], [5.299, 10.33, 6.549], [2.9, 0.839, 4.074], [11.344, 8.444, 7.271], [5.956, 11.294, 12.347], [8.848, 6.944, 6.739], [7.869, 8.722, 9.463], [10.138, 13.005, 1.105], [12.226, 12.014, 12.92], [12.819, 6.195, 7.748], [7.622, 4.084, 2.056], [8.529, 7.999, 1.9], [5.056, 11.49, 9.197], [5.885, 0.943, 9.674], [3.326, 5.368, 4.143], [6.031, 1.395, 6.997], [8.717, 11.629, 6.964], [11.363, 12.494, 6.919]]}}, "structure_relaxed_by_dft": {"cubic_cell_side_angstrom": 13.288, "positions_angstrom": {"Ge": [[4.587, 11.14, 2.56], [4.32, 4.362, 0.478], [11.223, 4.324, 5.399], [11.995, 7.357, 1.078], [1.523, 8.868, 10.262], [11.37, 1.298, 3.966], [2.587, 8.678, 4.074]], "S": [[12.025, 4.199, 7.473], [9.915, 2.487, 5.183], [9.119, 13.025, 10.615], [11.125, 1.659, 1.767], [5.485, 6.236, 0.369], [2.356, 5.095, 13.173], [5.652, 8.846, 12.08], [2.635, 3.748, 7.773], [5.37, 2.773, 12.575], [4.703, 12.582, 4.277], [5.68, 8.105, 7.674], [6.445, 11.409, 1.311], [12.355, 0.978, 9.446], [1.28, 9.548, 8.172], [4.667, 9.025, 3.289], [0.048, 2.116, 4.704], [12.984, 4.044, 3.99], [8.153, 5.135, 7.365], [8.337, 8.901, 3.915], [11.441, 5.29, 0.561], [10.274, 2.9, 11.762], [0.29, 4.141, 10.499], [2.999, 7.265, 10.455], [8.419, 4.924, 9.344], [11.391, 12.389, 4.381], [4.646, 4.176, 7.681], [8.504, 6.16, 12.347], [12.998, 7.254, 3.103], [10.325, 6.232, 4.73], [2.794, 11.382, 1.299], [1.464, 10.405, 4.846], [9.495, 9.564, 11.057], [0.366, 8.326, 13.13], [5.779, 6.001, 4.208], [4.08, 3.232, 2.375], [10.427, 8.928, 0.983], [1.954, 10.891, 11.218], [12.804, 8.364, 11.195], [2.849, 7.189, 5.712], [2.234, 1.219, 10.868], [1.606, 7.689, 2.324], [7.067, 4.467, 4.368], [7.428, 1.552, 2.169]], "Sb": [[10.693, 5.36, 11.446], [5.137, 1.304, 1.261], [10.912, 11.384, 10.328], [1.576, 11.905, 9.023], [13.199, 1.928, 11.569], [6.893, 6.584, 10.575], [10.039, 1.763, 9.547], [2.677, 3.636, 10.295], [1.063, 11.949, 2.942], [3.448, 7.489, 12.971]], "Te": [[8.03, 11.368, 4.004], [5.145, 10.125, 6.607], [2.587, 0.593, 4.318], [11.147, 7.704, 8.517], [5.653, 11.177, 12.293], [9.122, 7.373, 6.678], [7.804, 8.915, 9.154], [10.412, 12.7, 1.143], [12.405, 11.859, 12.812], [13.167, 6.322, 7.336], [7.872, 3.892, 2.123], [8.315, 8.031, 1.7], [4.54, 11.661, 8.885], [5.959, 0.753, 9.068], [3.396, 5.258, 4.338], [5.822, 2.25, 6.812], [8.38, 11.566, 6.661], [11.189, 12.166, 6.81]]}}, "notes_on_the_results": {"why_null": "Values of r2scan_gap_ev and hse06_gap_ev that aren't known to be sound are left out."}, "run_times": ["the first learned potential's quench at 0.5 K/ps in LAMMPS, 4 melts to a run, 4 runs (399 to 401 atoms): 4,825 to 6,165 s each on 4 vCPUs (AMD EPYC, Intel Xeon).", "the second learned potential's quench at 0.5 K/ps in LAMMPS, 16 melts to a run: 5,559 s on 16 vCPUs (AMD EPYC).", "the second learned potential's quench of small cells in LAMMPS, 6 cells to a run: 138 s on 8 vCPUs (AMD EPYC).", "r²SCAN-D3 relaxation of the atoms in the DFT code, 6 cells to a run: 612 s on 16 vCPUs (Intel Xeon).", "HSE06 single point, 6 cells to a run: 339 s on 16 vCPUs (Intel Xeon).", "r²SCAN-D3 single point, 6 cells to a run: 95 s on 16 vCPUs (Intel Xeon)."]}